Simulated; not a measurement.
{"material": "I4/mcm CuAl₂(110) on Pmc2₁ ScAlN₂(010) [wurtzite (10-10)]", "family": "metals on semiconductors and insulators", "design": {"substrate": "ScAlN2", "film": "CuAl2", "fit": 1}, "method": "One abrupt interface between two stoichiometric slabs in vacuum, at 0 K, with the film strained to the substrate. Indices are on the axes of each space group's standard setting. Each crystal was relaxed beforehand in r²SCAN+rVV10 in VASP. The learned potential PET-MAD ranked its faces and endings, and with D3 chose the arrangement, and but for magnetic metals and some other magnets set the film's thinning and inner displacements and each slab's far face, which DFT holds as they are. r²SCAN+rVV10 in our DFT code (PAW, 480 eV, dipole correction) relaxed up to 6 Å on each side of the interface, and the same atoms of each slab alone, for up to three pairs of endings. The values are those of the pair with the highest work of separation less the cost of its two cuts, which is the potential's less what the bare slabs gain in DFT. Band edges are those of the unstrained bulk crystals in HSE06, plus any spin–orbit shift from r²SCAN in VASP, lined up by the atoms' potentials in each slab's middle, and followed to the interface along any field there.", "check_against_measurements": {"summary": "The barriers were compared with published measurements on 249 pairs, whatever face was measured and with a pair's two barriers related by its measured gap, and were 0.45 eV off for electrons and 0.53 for holes (root mean square), with the largest misses on wide gaps. Their differences between two substrates under one metal beat predicting none, though for electrons only narrowly without the gaps of over 5 eV, but those between two metals on one substrate didn't: they were 0.44 eV off against 0.38, though 70% of those measured at 0.2 eV or more had the right sign. The works were compared with those of 62 pairs, mostly from liquid drops on ceramics or glass and then raised by 28% (the median by which the solid metals' calculated surface energies exceed their liquids' measured surface tensions), and were 0.76 J/m² too high on average, most of all on nitrides, SiC and diamond, and their differences were worse than predicting none (1.04 against 0.54 J/m²). The dipole is unchecked. Where two metals' barriers were calculated to differ by 0.65 eV or more, the measured difference was typically a third of that, so a ranking of metals is the calculation's, and may not hold in real contacts. The 25 electron barriers that were calculated at 0.6 eV or less, with 1.5 eV or more for holes, were 0.5 eV too low on average. About a fifth of the library was added after this comparison: most of its magnets, ordered alloys and semimetals, every crystal of over 24 atoms, and those with Pr, Nd or a noble gas. Eleven electron barriers with those metals, seven of them Cr's, were then 0.77 eV off, or 0.43 without Cr on BN, which was 2.2 eV too low. Three more were stopped unfinished.", "properties": {"electron barrier": {"bar": "missed, with an error in a change of substrate of 0.63 eV, against a bar of 0.40 and 1.31 for predicting no change", "least_change_taken_as_resolved": "0.65 eV"}, "hole barrier": {"bar": "missed, with an error in a change of substrate of 0.80 eV, against a bar of 0.40 and 1.71 for predicting no change", "least_change_taken_as_resolved": "0.8 eV"}}, "failed": {"a barrier's change between two metals on one substrate": "an error of 0.44 eV, against a bar of 0.40 and 0.38 for predicting no change", "work of separation": "an error in a change of 1.04 J/m², against a bar of 0.45 and 0.54 for predicting no change"}}, "known_limit": "Against measurements of liquid metals on crystals with a gap, this method's works of separation did worse than predicting no change. They are those of ideal, clean faces, and can be many times the measured ones, above all on diamond, SiC and nitrides.", "warnings": ["Under this face, ScAlN₂'s ordered cell has planes with unlike shares of Sc and Al, where a random alloy's are alike. So its bare levels and the values belong to this ordering and ending, and needn't be the alloy's.", "ScAlN₂ is a small ordered cell, which stands for a crystal whose mixed atoms are usually disordered. Its gap and band edges may differ from a random one's by a few tenths of an eV.", "Nothing tests how far the two crystals would react in time, or whether this interface could be grown. Other faces, endings or oxygen contents can give very different values."], "caution": "Some of these results are doubtful; see the notes after them.", "substrate": {"formula": "ScAlN2", "space_group": "Pmc2_1", "lattice_lengths_A": [3.322, 5.916, 4.934], "face": "(010)", "cells_in_the_ending": 1, "outer_planes_before_relaxing": "ScN, AlN at 1.0 Å, AlN at 2.8 Å", "on_the_relaxed_bare_face": "each element's outermost atom lies at a depth of 0.0 Å for Sc, 0.0 Å for N and 0.9 Å for Al", "hse06_gap_eV": 4.21, "r2scan_rvv10_gap_without_spin_orbit_coupling_eV": 3.37, "spin_orbit_coupling_included": false, "bare_ionisation_energy_eV": 4.51, "bare_electron_affinity_eV": 0.3}, "film": {"formula": "CuAl2", "space_group": "I4/mcm", "lattice_lengths_A": [5.99, 5.99, 4.791], "face": "(110)", "cells_in_the_ending": 1, "outer_planes_before_relaxing": "Al₂, Al at 1.3 Å, Cu₂ at 2.1 Å, Al at 2.9 Å", "on_the_relaxed_bare_face": "each element's outermost atom lies at a depth of 0.0 Å for Al and 2.1 Å for Cu", "note": "The lattice lengths are the unstrained crystal's, and the bare levels the strained film's.", "bare_work_function_eV": 4.54}, "fit": "4 cells of CuAl₂(110) on 5 of ScAlN₂(010), with [1-1-1] along [001], in 81.9 Å² and 232 atoms; the film is strained by +1.8% and −0.8% in the plane and −0.3% along its normal", "values": {"electron_barrier_eV": 1.46, "hole_barrier_eV": 2.75, "work_of_separation_J_per_m2": 2.25, "shortest_distance_across_A": 1.85, "interface_dipole_eV": 2.77}, "standard_errors": {}, "definitions": {"electron_barrier_eV": "The substrate's conduction edge less the Fermi level.", "hole_barrier_eV": "The Fermi level less the substrate's valence edge.", "work_of_separation_J_per_m2": "The energy to part the interface into two relaxed slabs, with the film still strained.", "shortest_distance_across_A": "The shortest distance between an atom of the substrate and one of the film.", "interface_dipole_eV": "How far joining raises the film's levels against the substrate's, from where a common vacuum level puts them."}, "search": ["the learned potential PET-MAD, with D3's dispersion, relaxed 32 placings of 2 pairs of endings, and has a work of separation of 2.44 J/m² for this one", "ScAlN₂ ends, before relaxing and in one cell of its face, in ScN, AlN at 1.0 Å, AlN at 2.8 Å", "CuAl₂ ends, before relaxing and in one cell of its face, in Al₂, Al at 1.3 Å, Cu₂ at 2.1 Å, Al at 2.9 Å", "ScAlN₂'s indices are on its ordered cell's axes, and its (010) is the (10-10) face of its parent wurtzite"], "other_endings": ["in the same DFT with CuAl₂ ending in Al, Cu₂ at 0.8 Å, Al at 1.5 Å, Al₂ at 2.9 Å, which ranks 0.34 J/m² behind: electron barrier 1.89 eV, hole barrier 2.32 eV, dipole +2.27 eV and work of separation 1.91 J/m², with a bare work function of 4.46 eV for CuAl₂ and Al–N nearest across (its joined cell's furthest atom, of Cu, moved 0.78 Å)"], "bonding": "shortest distance across 1.85 Å (Al–N, the film's atom first); contacts within 1.17 times their covalent radii and 0.7 Å of both atoms' shortest: Al–N 6.1 per nm² at 1.85–1.94 Å, Al–Sc 9.8 per nm² at 2.87–3.12 Å", "structure": {"cell_A": [[0.0, 4.934, 0.0], [-16.609, 0.0, 0.0], [0.0, 0.0, 48.0]], "symbols": "Sc N Al N N Al N Sc Sc N Al N N Al N Sc Sc N Al N N Al N Sc Sc N Al N N Al N Sc Sc N Al N N Al N Sc Sc N Al N N Al N Sc Sc N Al N N Al N Sc Sc N Al N N Al N Sc Sc N Al N N Al N Sc Sc N Al N N Al N Sc Sc N Al N N Al N Sc Sc N Al N N Al N Sc Sc N Al N N Al N Sc Sc N Al N N Al N Sc Sc N Al N N Al N Sc Sc N Al N N Al N Sc Sc N Al N N Al N Sc Sc N Al N N Al N Sc Sc N Al N N Al N Sc Sc N Al N N Al N Sc Al Cu Cu Al Al Al Al Cu Cu Al Al Al Al Cu Cu Al Al Al Al Cu Cu Al Al Al Al Cu Cu Al Al Al Al Cu Cu Al Al Al Al Cu Cu Al Al Al Al Cu Cu Al Al Al Al Cu Cu Al Al Al Al Cu Cu Al Al Al Al Cu Cu Al Al Al Al Cu Cu Al Al Al", "substrate_atoms": 160, "positions_from_the_learned_potential_A": [[-13.29, 4.9, 6.75], [-13.29, 2.86, 6.77], [-11.63, 2.43, 7.61], [-11.63, 0.51, 7.75], [-11.63, 2.97, 9.42], [-11.63, 4.84, 9.54], [-13.29, 0.31, 10.45], [-13.29, 2.47, 10.49], [-13.29, 0.0, 12.56], [-13.29, 2.77, 12.61], [-11.63, 2.38, 13.54], [-11.63, 0.5, 13.66], [-11.63, 2.96, 15.31], [-11.63, 4.84, 15.43], [-13.29, 0.31, 16.36], [-13.29, 2.47, 16.4], [-13.29, 0.0, 18.48], [-13.29, 2.77, 18.53], [-11.63, 2.38, 19.45], [-11.63, 0.5, 19.57], [-11.63, 2.96, 21.23], [-11.63, 4.84, 21.34], [-13.29, 0.31, 22.27], [-13.29, 2.47, 22.32], [-13.34, 0.0, 24.35], [-13.33, 2.78, 24.42], [-11.66, 2.38, 25.26], [-11.66, 0.51, 25.39], [-11.68, 2.97, 27.03], [-11.66, 4.84, 27.12], [-13.24, 0.33, 28.2], [-13.25, 2.53, 28.24], [-9.97, 4.9, 6.75], [-9.97, 2.86, 6.77], [-8.31, 2.43, 7.61], [-8.31, 0.51, 7.75], [-8.31, 2.97, 9.42], [-8.31, 4.84, 9.54], [-9.97, 0.31, 10.45], [-9.97, 2.47, 10.49], [-9.97, 0.0, 12.56], [-9.97, 2.77, 12.61], [-8.3, 2.38, 13.54], [-8.3, 0.5, 13.66], [-8.3, 2.96, 15.31], [-8.3, 4.84, 15.43], [-9.97, 0.31, 16.36], [-9.97, 2.47, 16.4], [-9.97, 0.0, 18.48], [-9.97, 2.77, 18.53], [-8.3, 2.38, 19.45], [-8.3, 0.5, 19.57], [-8.3, 2.96, 21.23], [-8.3, 4.84, 21.34], [-9.97, 0.31, 22.27], [-9.97, 2.47, 22.32], [-9.96, 4.93, 24.34], [-9.96, 2.77, 24.43], [-8.25, 2.37, 25.26], [-8.26, 0.5, 25.38], [-8.23, 2.97, 27.03], [-8.26, 4.84, 27.12], [-9.96, 0.3, 27.92], [-9.96, 2.45, 27.98], [-6.65, 4.9, 6.75], [-6.65, 2.86, 6.77], [-4.99, 2.43, 7.61], [-4.99, 0.51, 7.75], [-4.99, 2.97, 9.42], [-4.99, 4.84, 9.54], [-6.65, 0.31, 10.45], [-6.65, 2.47, 10.49], [-6.64, 0.0, 12.56], [-6.64, 2.77, 12.61], [-4.98, 2.38, 13.54], [-4.98, 0.5, 13.66], [-4.98, 2.96, 15.31], [-4.98, 4.84, 15.43], [-6.64, 0.31, 16.36], [-6.64, 2.47, 16.4], [-6.64, 0.0, 18.48], [-6.64, 2.77, 18.53], [-4.98, 2.38, 19.45], [-4.98, 0.5, 19.57], [-4.98, 2.96, 21.23], [-4.98, 4.84, 21.34], [-6.64, 0.31, 22.27], [-6.64, 2.47, 22.32], [-6.58, 4.93, 24.35], [-6.58, 2.78, 24.43], [-4.95, 2.38, 25.38], [-4.95, 0.5, 25.53], [-4.97, 2.97, 27.18], [-4.99, 4.85, 27.29], [-6.68, 0.3, 28.2], [-6.67, 2.53, 28.24], [-3.33, 4.9, 6.75], [-3.33, 2.86, 6.77], [-1.67, 2.43, 7.61], [-1.67, 0.51, 7.75], [-1.67, 2.97, 9.42], [-1.67, 4.84, 9.54], [-3.33, 0.31, 10.45], [-3.33, 2.47, 10.49], [-3.32, 0.0, 12.56], [-3.32, 2.77, 12.61], [-1.66, 2.38, 13.54], [-1.66, 0.5, 13.66], [-1.66, 2.96, 15.31], [-1.66, 4.84, 15.43], [-3.32, 0.31, 16.36], [-3.32, 2.47, 16.4], [-3.32, 0.0, 18.48], [-3.32, 2.77, 18.53], [-1.66, 2.38, 19.45], [-1.66, 0.5, 19.57], [-1.66, 2.96, 21.23], [-1.66, 4.84, 21.34], [-3.32, 0.31, 22.27], [-3.32, 2.47, 22.32], [-3.29, 0.01, 24.41], [-3.3, 2.78, 24.47], [-1.66, 2.39, 25.4], [-1.66, 0.51, 25.59], [-1.68, 2.98, 27.2], [-1.67, 4.87, 27.37], [-3.38, 0.31, 28.34], [-3.33, 2.49, 28.33], [-0.01, 4.9, 6.75], [-0.01, 2.86, 6.77], [-14.95, 2.43, 7.61], [-14.95, 0.51, 7.75], [-14.95, 2.97, 9.42], [-14.95, 4.84, 9.54], [-0.0, 0.31, 10.45], [-0.0, 2.47, 10.49], [0.0, 0.0, 12.56], [0.0, 2.77, 12.61], [-14.95, 2.38, 13.54], [-14.95, 0.5, 13.66], [-14.95, 2.96, 15.31], [-14.95, 4.84, 15.43], [0.0, 0.31, 16.36], [0.0, 2.47, 16.4], [0.0, 0.0, 18.48], [0.0, 2.77, 18.53], [-14.95, 2.38, 19.45], [-14.95, 0.5, 19.57], [-14.95, 2.96, 21.23], [-14.95, 4.84, 21.34], [0.0, 0.31, 22.27], [0.0, 2.47, 22.32], [-0.02, 0.02, 24.41], [-0.02, 2.79, 24.47], [-14.96, 2.39, 25.36], [-14.97, 0.51, 25.52], [-14.92, 2.99, 27.15], [-14.91, 4.87, 27.28], [-16.54, 0.31, 28.31], [-16.59, 2.57, 28.25], [-3.78, 4.02, 41.25], [-3.78, 1.56, 40.85], [-5.85, 0.33, 40.82], [-1.7, 0.32, 40.13], [-4.42, 0.3, 38.73], [-3.13, 2.81, 38.73], [-1.7, 0.33, 37.4], [-5.85, 0.33, 36.67], [-3.78, 1.56, 36.65], [-3.78, 4.03, 35.9], [-2.41, 1.41, 34.69], [-0.98, 4.13, 34.67], [-3.95, 3.95, 33.17], [-3.72, 1.63, 32.11], [-5.74, 0.37, 32.11], [-1.71, 0.32, 32.13], [-7.11, 0.2, 30.06], [-3.59, 4.83, 30.21], [-7.93, 1.56, 41.25], [-7.93, 4.02, 40.85], [-10.0, 2.79, 40.82], [-5.85, 2.79, 40.13], [-8.58, 2.77, 38.73], [-7.28, 0.35, 38.73], [-5.85, 2.79, 37.4], [-10.0, 2.79, 36.67], [-7.93, 4.03, 36.65], [-7.93, 1.56, 35.9], [-6.43, 3.96, 34.53], [-5.16, 1.53, 34.44], [-7.72, 1.63, 33.18], [-7.81, 4.06, 32.44], [-10.02, 2.81, 32.61], [-5.77, 2.84, 31.22], [-9.92, 0.01, 29.74], [-8.59, 2.59, 30.57], [-12.08, 4.02, 41.25], [-12.08, 1.56, 40.85], [-14.16, 0.33, 40.82], [-10.0, 0.32, 40.13], [-12.73, 0.3, 38.73], [-11.43, 2.81, 38.73], [-10.0, 0.33, 37.4], [-14.16, 0.33, 36.67], [-12.08, 1.56, 36.65], [-12.08, 4.03, 35.9], [-10.71, 1.53, 34.62], [-9.31, 4.07, 34.61], [-12.33, 3.92, 33.14], [-12.26, 1.49, 32.48], [-14.3, 0.26, 32.03], [-10.04, 0.35, 32.29], [-12.81, 0.14, 30.07], [-11.37, 2.7, 30.54], [-16.23, 1.56, 41.25], [-16.23, 4.02, 40.85], [-1.7, 2.79, 40.82], [-14.16, 2.79, 40.13], [-0.27, 2.77, 38.73], [-15.59, 0.35, 38.73], [-14.16, 2.79, 37.4], [-1.7, 2.79, 36.67], [-16.23, 4.03, 36.65], [-16.23, 1.56, 35.9], [-14.83, 4.06, 34.47], [-13.58, 1.63, 34.56], [-16.09, 1.59, 33.17], [-16.31, 3.93, 32.29], [-1.74, 2.77, 32.93], [-14.28, 2.71, 31.2], [-1.53, 2.8, 30.66], [-16.34, 0.44, 30.21]], "relaxed_positions_A": [[-13.29, 4.9, 6.75], [-13.29, 2.86, 6.77], [-11.63, 2.43, 7.61], [-11.63, 0.51, 7.75], [-11.63, 2.97, 9.42], [-11.63, 4.84, 9.54], [-13.29, 0.31, 10.45], [-13.29, 2.47, 10.49], [-13.29, 0.0, 12.56], [-13.29, 2.77, 12.61], [-11.63, 2.38, 13.54], [-11.63, 0.5, 13.66], [-11.63, 2.96, 15.31], [-11.63, 4.84, 15.43], [-13.29, 0.31, 16.36], [-13.29, 2.47, 16.4], [-13.29, 0.0, 18.48], [-13.29, 2.77, 18.53], [-11.63, 2.38, 19.45], [-11.63, 0.5, 19.57], [-11.63, 2.96, 21.23], [-11.63, 4.84, 21.34], [-13.29, 0.31, 22.27], [-13.29, 2.47, 22.32], [-13.34, -0.0, 24.36], [-13.33, 2.78, 24.41], [-11.66, 2.37, 25.28], [-11.66, 0.5, 25.38], [-11.67, 2.97, 27.02], [-11.65, 4.84, 27.14], [-13.23, 0.33, 28.19], [-13.24, 2.53, 28.25], [-9.97, 4.9, 6.75], [-9.97, 2.86, 6.77], [-8.31, 2.43, 7.61], [-8.31, 0.51, 7.75], [-8.31, 2.97, 9.42], [-8.31, 4.84, 9.54], [-9.97, 0.31, 10.45], [-9.97, 2.47, 10.49], [-9.97, 0.0, 12.56], [-9.97, 2.77, 12.61], [-8.3, 2.38, 13.54], [-8.3, 0.5, 13.66], [-8.3, 2.96, 15.31], [-8.3, 4.84, 15.43], [-9.97, 0.31, 16.36], [-9.97, 2.47, 16.4], [-9.97, 0.0, 18.48], [-9.97, 2.77, 18.53], [-8.3, 2.38, 19.45], [-8.3, 0.5, 19.57], [-8.3, 2.96, 21.23], [-8.3, 4.84, 21.34], [-9.97, 0.31, 22.27], [-9.97, 2.47, 22.32], [-9.96, 4.93, 24.36], [-9.96, 2.77, 24.41], [-8.26, 2.37, 25.28], [-8.25, 0.49, 25.38], [-8.23, 2.96, 27.03], [-8.26, 4.83, 27.13], [-9.96, 0.31, 27.9], [-9.96, 2.48, 28.02], [-6.65, 4.9, 6.75], [-6.65, 2.86, 6.77], [-4.99, 2.43, 7.61], [-4.99, 0.51, 7.75], [-4.99, 2.97, 9.42], [-4.99, 4.84, 9.54], [-6.65, 0.31, 10.45], [-6.65, 2.47, 10.49], [-6.64, 0.0, 12.56], [-6.64, 2.77, 12.61], [-4.98, 2.38, 13.54], [-4.98, 0.5, 13.66], [-4.98, 2.96, 15.31], [-4.98, 4.84, 15.43], [-6.64, 0.31, 16.36], [-6.64, 2.47, 16.4], [-6.64, 0.0, 18.48], [-6.64, 2.77, 18.53], [-4.98, 2.38, 19.45], [-4.98, 0.5, 19.57], [-4.98, 2.96, 21.23], [-4.98, 4.84, 21.34], [-6.64, 0.31, 22.27], [-6.64, 2.47, 22.32], [-6.58, 4.93, 24.37], [-6.58, 2.78, 24.41], [-4.95, 2.38, 25.4], [-4.95, 0.49, 25.53], [-4.97, 2.96, 27.18], [-4.99, 4.84, 27.31], [-6.68, 0.31, 28.19], [-6.67, 2.52, 28.26], [-3.33, 4.9, 6.75], [-3.33, 2.86, 6.77], [-1.67, 2.43, 7.61], [-1.67, 0.51, 7.75], [-1.67, 2.97, 9.42], [-1.67, 4.84, 9.54], [-3.33, 0.31, 10.45], [-3.33, 2.47, 10.49], [-3.32, 0.0, 12.56], [-3.32, 2.77, 12.61], [-1.66, 2.38, 13.54], [-1.66, 0.5, 13.66], [-1.66, 2.96, 15.31], [-1.66, 4.84, 15.43], [-3.32, 0.31, 16.36], [-3.32, 2.47, 16.4], [-3.32, 0.0, 18.48], [-3.32, 2.77, 18.53], [-1.66, 2.38, 19.45], [-1.66, 0.5, 19.57], [-1.66, 2.96, 21.23], [-1.66, 4.84, 21.34], [-3.32, 0.31, 22.27], [-3.32, 2.47, 22.32], [-3.29, 0.01, 24.43], [-3.3, 2.78, 24.46], [-1.66, 2.39, 25.42], [-1.66, 0.5, 25.59], [-1.67, 2.97, 27.21], [-1.67, 4.86, 27.39], [-3.39, 0.32, 28.33], [-3.33, 2.49, 28.34], [-0.01, 4.9, 6.75], [-0.01, 2.86, 6.77], [-14.95, 2.43, 7.61], [-14.95, 0.51, 7.75], [-14.95, 2.97, 9.42], [-14.95, 4.84, 9.54], [-0.0, 0.31, 10.45], [-0.0, 2.47, 10.49], [0.0, 0.0, 12.56], [0.0, 2.77, 12.61], [-14.95, 2.38, 13.54], [-14.95, 0.5, 13.66], [-14.95, 2.96, 15.31], [-14.95, 4.84, 15.43], [0.0, 0.31, 16.36], [0.0, 2.47, 16.4], [0.0, 0.0, 18.48], [0.0, 2.77, 18.53], [-14.95, 2.38, 19.45], [-14.95, 0.5, 19.57], [-14.95, 2.96, 21.23], [-14.95, 4.84, 21.34], [0.0, 0.31, 22.27], [0.0, 2.47, 22.32], [-0.02, 0.01, 24.43], [-0.02, 2.78, 24.46], [-14.96, 2.39, 25.38], [-14.97, 0.5, 25.52], [-14.92, 2.98, 27.15], [-14.91, 4.86, 27.3], [-16.54, 0.31, 28.29], [-16.58, 2.55, 28.28], [-3.78, 4.02, 41.33], [-3.78, 1.56, 40.92], [-5.86, 0.33, 40.89], [-1.71, 0.32, 40.21], [-4.43, 0.3, 38.81], [-3.13, 2.81, 38.81], [-1.71, 0.33, 37.48], [-5.86, 0.33, 36.74], [-3.78, 1.56, 36.72], [-3.78, 4.02, 35.97], [-2.4, 1.43, 34.73], [-1.0, 4.13, 34.73], [-3.93, 3.98, 33.22], [-3.74, 1.62, 32.23], [-5.77, 0.37, 32.15], [-1.71, 0.33, 32.12], [-7.12, 0.16, 30.06], [-3.62, 4.82, 30.21], [-7.94, 1.56, 41.33], [-7.93, 4.02, 40.92], [-10.01, 2.79, 40.89], [-5.86, 2.79, 40.21], [-8.58, 2.77, 38.81], [-7.29, 0.35, 38.81], [-5.86, 2.79, 37.48], [-10.01, 2.79, 36.74], [-7.93, 4.03, 36.72], [-7.93, 1.56, 35.97], [-6.45, 3.97, 34.61], [-5.17, 1.52, 34.52], [-7.73, 1.62, 33.24], [-7.82, 4.06, 32.52], [-10.02, 2.79, 32.64], [-5.72, 2.86, 31.21], [-9.93, 0.04, 29.73], [-8.57, 2.61, 30.6], [-12.09, 4.02, 41.33], [-12.09, 1.56, 40.92], [-14.16, 0.33, 40.89], [-10.01, 0.32, 40.21], [-12.74, 0.3, 38.81], [-11.44, 2.81, 38.81], [-10.01, 0.33, 37.48], [-14.16, 0.33, 36.74], [-12.08, 1.56, 36.72], [-12.09, 4.02, 35.97], [-10.7, 1.52, 34.69], [-9.32, 4.06, 34.68], [-12.34, 3.93, 33.18], [-12.25, 1.5, 32.54], [-14.29, 0.27, 32.08], [-10.05, 0.33, 32.3], [-12.8, 0.18, 30.07], [-11.38, 2.7, 30.58], [-16.24, 1.56, 41.33], [-16.24, 4.02, 40.92], [-1.71, 2.79, 40.89], [-14.16, 2.79, 40.21], [-0.28, 2.77, 38.81], [-15.59, 0.35, 38.81], [-14.16, 2.79, 37.48], [-1.7, 2.79, 36.74], [-16.24, 4.03, 36.72], [-16.24, 1.56, 35.97], [-14.84, 4.06, 34.54], [-13.58, 1.63, 34.63], [-16.11, 1.57, 33.22], [-16.29, 3.94, 32.37], [-1.74, 2.78, 32.94], [-14.33, 2.71, 31.16], [-1.53, 2.84, 30.67], [-16.33, 0.37, 30.21]], "largest_force_eV_per_A": 0.037}, "notes_on_the_results": {"warnings": ["The joined cell has rearranged, moving an atom of Al in CuAl₂ by 2.7 Å, and another search could end elsewhere."]}, "run_times": ["structure search with the learned potential PET-MAD and D3 (232 atoms): 465 s on 16 vCPUs (AMD EPYC).", "r²SCAN+rVV10 potentials and edges of a bulk crystal in our DFT code (8 atoms): 4 s on 16 vCPUs (AMD EPYC).", "HSE06 band edges of a bulk crystal in our DFT code (8 atoms): 5 s on 16 vCPUs (AMD EPYC).", "r²SCAN+rVV10 relaxation of a slab in our DFT code, 5 runs (72 to 232 atoms): 95 to 2,192 s each on 16 vCPUs (Intel Xeon).", "r²SCAN+rVV10 single point of a slab in our DFT code, 5 runs (72 to 232 atoms): 86 to 823 s each on 16 vCPUs (Intel Xeon)."]}